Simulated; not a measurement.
{"series": "Local modes of P_N–F_i in wurtzite GaN, by charge", "what_changes": "the charge", "about": "These values are gathered from the members' own records, and the series may have further members that aren't given here. A pair of members is compared in the methods that have both. The methods disagree on it if two put it in opposite orders, each by more than any stated margin, and it's otherwise too close to tell if one is within that margin. Signs are counted likewise. A percentage is null where the mean size is within the margin. Agreement between methods doesn't show that they're right.", "quantities": [{"quantity": "the harmonic wavenumber of the highest local vibrational mode of the defect's light atoms and their neighbours, in cm⁻¹", "methods_and_checks": ["Plane-wave PAW DFT in VASP, by finite displacements, in cells of 64 to 224 sites. Each method relaxes the defect itself, on one fixed lattice. A mode counts as local only outside the host's phonon bands, so a defect with none may still vibrate faster than one whose mode lies in a gap between them. Another method's value is for the mode that is highest in r²SCAN, though it may not be that method's own highest. It's r²SCAN's value times their ratio, which may be from a smaller cell or fewer k-points. A small v is a vacancy. For modes of heavier atoms, r²SCAN passed a check against 45 measured lines in semiconductors, with none in an oxide. It found no mode for one. Its harmonic values of the rest were 2.0% off on average and 9% at worst, and its changes between defects in one host were 8% off, with the right sign in 269 of the 270 that were over 3%. HSE06 was about 2% off, and PBEsol and RPBE 3 to 4% too low."], "members": [{"member": "-1", "note": "In r²SCAN it lies 9% above the host's phonon bands. It's mostly a motion of the atoms about the light ones. Its form may be metastable in r²SCAN.", "r²SCAN": 809.0, "HSE06": 810.0, "PBEsol": 784.0, "RPBE": 797.0}, {"member": "+1", "note": "In r²SCAN it lies 4% above the host's phonon bands, but so near them that the longest longitudinal optical waves, which the cell lacks, may reach it. The light atom with the largest share is F (49%), which is nearest to P at 1.67 Å and Ga at 1.94 Å.", "r²SCAN": 775.0, "HSE06": 800.0, "PBEsol": 741.0, "RPBE": 743.0}, {"member": "+3", "note": "In r²SCAN it lies 15% above the host's phonon bands. The light atom with the largest share is P (21%), which is nearest to N at 1.71 Å and N at 1.78 Å. Its form may be metastable in r²SCAN.", "r²SCAN": 854.0, "HSE06": 869.0, "PBEsol": 819.0}], "agreement": {"margin": 10.0, "all methods": {"on_each_member's_sign": {"agree": 3, "disagree": 0}, "on_each_pair's_order": {"agree": 2, "disagree": 0, "too_close_to_tell": 1}}, "HSE06 against r²SCAN": {"on_each_member's_sign": {"agree": 3, "disagree": 0}, "on_each_pair's_order": {"agree": 2, "disagree": 0, "too_close_to_tell": 1}, "mean_difference": 13.7, "mean_absolute_difference_as_percent_of_the_mean_size": 1.7, "mean_absolute_difference_in_changes_between_members_as_percent_of_their_mean_size": 30.4}, "PBEsol against r²SCAN": {"on_each_member's_sign": {"agree": 3, "disagree": 0}, "on_each_pair's_order": {"agree": 3, "disagree": 0}, "mean_difference": -31.3, "mean_absolute_difference_as_percent_of_the_mean_size": 3.9, "mean_absolute_difference_in_changes_between_members_as_percent_of_their_mean_size": 12.7}, "RPBE against r²SCAN": {"on_each_member's_sign": {"agree": 2, "disagree": 0}, "on_each_pair's_order": {"agree": 1, "disagree": 0}, "mean_difference": -22.0, "mean_absolute_difference_as_percent_of_the_mean_size": 2.8, "mean_absolute_difference_in_changes_between_members_as_percent_of_their_mean_size": 58.8}}}]}